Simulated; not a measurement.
{"formula": "RbGdP2S6", "space_group": "P-1", "property": "magnetic ground state among collinear orders", "method": {"name": "r²SCAN+rVV10", "program": "dft", "known_error": "On compounds whose moments are Gd's in our tests, it told rightly whether a magnet has a net moment or is an antiferromagnet in 74 of 88, and gave a net moment to 14 of the 68 antiferromagnets. Its competing phases and elements may have used any of our builds. Put on one zero, their energies agreed within 0.13 meV per atom in nine of ten, but about one magnetic run in fifty ended in another state."}, "notes": ["The moments are spins alone, and a site's is that within a sphere whose radius is about 0.4 of its atom's shortest bond.", "The gap in r²SCAN+rVV10 is typically 20 to 30% too narrow, by our tests."], "caution": "Some of these results are doubtful; see the notes after them.", "values": {"magnetic_order": "ferromagnetic", "kind_of_order_is_decided_in_this_method": false, "net_moment_μB_per_formula_unit": 7.0, "magnetisation_T": 0.34, "site_moments_μB": {"Gd": 6.99}, "list_of_orders": [{"order": "parallel spins", "energy_meV_per_magnetic_atom": 0}, {"order": "spins opposed in none of the Gd–Gd pairs at 4.91 Å, none at 4.94 Å, none at 6.99 Å and all at 7.21 Å", "energy_meV_per_magnetic_atom": 0.0}, {"order": "spins opposed in none of the Gd–Gd pairs at 4.91 Å, none at 4.94 Å, all at 6.99 Å and none at 7.21 Å", "energy_meV_per_magnetic_atom": 0.0}, {"order": "spins opposed in none of the Gd–Gd pairs at 4.91 Å, none at 4.94 Å, all at 6.99 Å and all at 7.21 Å", "energy_meV_per_magnetic_atom": 0.0}, {"order": "spins opposed in all of the Gd–Gd pairs at 4.91 Å, none at 4.94 Å, none at 6.99 Å and none at 7.21 Å", "energy_meV_per_magnetic_atom": 0.1}]}, "structure": {"cell": {"a": 7.207, "b": 7.301, "c": 9.216, "alpha": 93.41, "beta": 91.95, "gamma": 90.88}, "sites": [["Rb", "2i", 0.0205, 0.0836, 0.2514], ["Gd", "2i", 0.4763, 0.6161, 0.2539], ["P", "2i", 0.1489, 0.5235, 0.9683], ["P", "2i", 0.448, 0.8867, 0.5649], ["S", "2i", 0.1491, 0.4949, 0.7492], ["S", "2i", 0.2232, 0.7725, 0.058], ["S", "2i", 0.2207, 0.7807, 0.4526], ["S", "2i", 0.3188, 0.3326, 0.0525], ["S", "2i", 0.3546, 0.311, 0.4503], ["S", "2i", 0.4203, 0.0048, 0.7654]], "relaxed_in": "r²SCAN+rVV10", "starting_structure": "a guess, made by putting other elements into another crystal's structure, and relaxing or resizing it with learned potentials"}, "ground_state": {"method": "r²SCAN+rVV10", "program": "dft", "energy_above_hull_meV_per_atom": 0}, "notes_on_the_results": {"notes": ["By their coarse meshes of k-points, the list's energies can be several meV off.", "The lowest orders that were compared lie within 1 meV per magnetic atom of each other, so in this method the crystal would order only below about 10 K, if at all, unless other pairs of spins couple more strongly.", "The magnetic order is undecided, since the lowest states are too close to rank with confidence. One of them has opposed spins and no net moment, and the values are for another.", "This is the lowest state found from 16 collinear starts. The list's distances and energies, per Gd, are from rougher runs with fewer k-points, on the structure relaxed from parallel spins. With the full k-points, and relaxed only where that promised a gain, the best other state lies within 0.1 meV per Gd of it. In the rougher runs, an opposed order at +0.4 meV per Gd has a gap in r²SCAN+rVV10 that is 0.07 eV wider than parallel spins'. The list leaves out further states, from +0.2 up."]}}